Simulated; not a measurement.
{"reaction": "Co(acac)2 + SiH2Cl2 → Co(SiHCl2)(acac) + Hacac", "what": "Silylation in the gas: the SiHCl2 of SiH2Cl2 takes the place of acac on Co, and that leaves with its H.", "abbreviations": {"Hacac": "acetylacetone (enol), C5H8O2", "acac": "acetylacetonate, C5H7O2"}, "about": "One reaction of two uncharged molecules in the gas. The first is a precursor for atomic layer or chemical vapour deposition, a fragment of one or the product of its earlier exchanges, and the other a co-reactant, etchant, by-product or radical that it may meet. Such reactions run where doses overlap, and are only analogues of those on a surface. The reaction was listed by rule, so the same pair may react faster in another way, and its molecules may never have been made. Each is taken as a monomer, though some, such as BH3 and many of Al's, dimerise. Formulas show which atoms are joined, and no multiple bonds.", "method": {"program": "PySCF 2.15.1, in Gaussian basis sets with density fitting. Elements beyond Kr have scalar-relativistic core potentials, and lighter ones no relativity.", "search": "The learned potential OrbMol-v2 searched each molecule's shapes, conformers and spins. It sought the path from random guesses with the bonds half made, and by drawing the free molecules together, and followed each saddle down on both sides. Isomers of one complex are taken to interconvert freely.", "structures": "The lowest few forms of each molecule and the lowest path's saddles were relaxed in ωB97X-D3(BJ), in def2-TZVP with def2-SVP on C and H. So were that path's intermediates, and the reactants' complex and the deepest one where the potential binds them by over 34 kJ/mol, in one whole spin. That functional also gave the harmonic vibrations (by finite differences), the dipoles, the Mayer bond orders and the Hirshfeld charges, whose free atoms are spherical, spin-restricted Hartree–Fock ones.", "energies": "Single points on those structures in def2-TZVPD, with no counterpoise correction. ωB97M-V is the main method, and each molecule has the spin that is lowest in it. Open shells are unrestricted, and so is a singlet saddle, pair's complex or molecule with a partly filled d shell, where ωB97X-D3(BJ) finds that lower. Those states were tested for stability only in that functional, from which the others start. The d⁰ molecules of Cr, Ru and Os were tested too, unless a doubt says otherwise, but are taken as open shells only where all four functionals prefer that by 8 kJ/mol or more, since exact exchange favours it. Other singlet molecules are restricted and untested. r²SCAN has no exact exchange, and usually puts barriers too low. Spin–orbit coupling is left out, but for the levels of free O, OH and halogen atoms, which are from separate first-order PBE0 runs in our DFT code.", "thermal_terms": "Ideal gases at 1 bar, of rigid rotors with unscaled harmonic vibrations, each in one conformer. The entropy of modes under about 100 cm⁻¹ is damped by Grimme's formula. All the methods share these terms.", "rates": "Transition-state theory from the free reactants over each saddle, with Eckart's tunnelling. That is in series with their meeting, as hard spheres 5 Å across, and with the products' parting, by detailed balance with such a meeting (or for a single product, with its falling apart at kT/h). They're forward rates, in the limit of high pressure, with any complex in a steady state. An error of 10 kJ/mol changes one eightfold at 300 °C. The shared entropies' error can be tenfold too, and isn't in the spread."}, "known_errors": ["Against measurements on small molecules, ωB97M-V missed three of our five marks. Its reaction enthalpies are off by 7 kJ/mol on average (8%) in 27 cases with no transition metal, which passed, and by 20 (24%) in 14 with one, which missed. Its 16 rates of abstraction are off threefold on average, which passed. Its 12 other rates are off twentyfold, and their changes between like cases by 106%, which missed. The worst are its only two of transition metals: Ti(NMe2)4 with NH3 is ten million times too slow, for no known reason, and Fe(CO)4 with H2, which changes spin, 20,000 times too fast. Its 20 activation energies are off by 7 kJ/mol (42%), which missed. In that order CCSD(T), which lacks that Ti case, is off by 6%, 16%, elevenfold, eightfold and 21%. Four more cases have no calculated rate. Nearly all the rates are of silanes and germanes, and none is of Mo, W, Ru, Rh or Ir, nor of an exchange between centres, a silylation, an addition to an oxo or a transfer of O.", "In 47 random cases with a rate, most of them small, a separate search from other random starts gave one over ten times higher in 1 (2%), by 300,000 times, and over ten times lower in 2.", "DFT refines only the potential's lowest saddle for a stage, unless that fails. "], "molecules": {"Co(acac)2": {"spin": "quartet", "reacting_bonds": ["Co–O 1.95 Å, order 0.48; summed over that group's 2 donor atoms, 0.97"], "charges_e": ["Co +0.43"], "dipole_D": 0.01, "symmetry_number": 4}, "SiH2Cl2": {"spin": "singlet", "reacting_bonds": ["H–Si 1.47 Å, order 0.94"], "dipole_D": 1.23, "symmetry_number": 2}, "Co(SiHCl2)(acac)": {"spin": "quartet", "other_spins_over_it_kJ_mol": {"doublet": {"ωB97M-V": 29.7, "PW6B95-D3(BJ)": 24.0, "PBE0-D3(BJ)": 40.1, "r²SCAN-D4": 5.5}}, "reacting_bonds": ["Co–Si 2.38 Å, order 0.94"], "charges_e": ["Co +0.38"], "dipole_D": 6.98, "symmetry_number": 1}, "Hacac": {"spin": "singlet", "reacting_bonds": ["H–O 1.01 Å, order 0.86"], "dipole_D": 3.23, "symmetry_number": 1}}, "reaction_enthalpy_at_298_K_kJ_mol": {"ωB97M-V": 164.7, "PW6B95-D3(BJ)": 160.9, "PBE0-D3(BJ)": 148.4, "r²SCAN-D4": 153.9, "range": "16.3 kJ/mol, 10% of their mean size", "signs": "agree"}, "of_which_zero_point_kJ_mol": 5.8, "reaction_entropy_at_298_K_J_mol_K": 42.2, "ωB97M-V_reaction_free_energy_at_1_bar_kJ_mol": {"100 °C": 149.2, "200 °C": 145.4, "300 °C": 141.7, "400 °C": 138.1}, "paths": [{"whole_spin": "quartet", "tries": 184, "path": "The lowest found. A lower one may exist.", "stages": [{"imaginary_mode_cm-1": "1260i", "enthalpy_over_the_free_reactants_at_298_K_kJ_mol": {"ωB97M-V": 145.2, "PW6B95-D3(BJ)": 140.8, "PBE0-D3(BJ)": 125.5, "r²SCAN-D4": 115.1, "range": "30.1 kJ/mol, 23% of their mean size", "signs": "agree"}, "of_which_zero_point_kJ_mol": -5.9, "entropy_at_298_K_J_mol_K": -158.8, "parting": ["Co–O 1.96 Å, order 0.47; summed over that group's 2 donor atoms, 0.62", "H–Si 1.84 Å, order 0.39"], "forming": ["Co–Si 2.54 Å, order 0.52", "H–O 1.23 Å, order 0.37"], "other_bonds_between_the_two": ["Co–H 1.81 Å, order 0.20"], "charge_on_the_first_reactants_atoms_e": 0.09, "spin_on_them": 2.9, "structure_Å": "Co 0.00 0.00 0.00; C -2.17 3.24 1.62; H -1.40 3.59 2.33; H -2.67 4.11 1.17; H -2.90 2.65 2.20; C -1.52 2.35 0.60; O -0.93 1.33 1.07; C -1.61 2.67 -0.77; H -2.16 3.58 -1.03; C -1.05 1.93 -1.82; C -1.24 2.40 -3.25; H -0.25 2.55 -3.71; H -1.82 3.33 -3.31; H -1.75 1.61 -3.82; O -0.37 0.86 -1.70; C 3.03 -3.17 -1.68; H 3.95 -2.58 -1.57; H 2.76 -3.15 -2.75; H 3.21 -4.21 -1.37; C 1.93 -2.51 -0.89; O 1.65 -1.30 -1.28; C 1.31 -3.19 0.16; H 1.72 -4.16 0.42; C 0.10 -2.82 0.80; C -0.48 -3.77 1.82; H -0.31 -3.34 2.81; H -0.03 -4.77 1.78; H -1.57 -3.84 1.67; O -0.57 -1.77 0.61; Cl 1.55 -0.29 3.02; Si 2.21 0.40 1.18; H 2.37 1.86 1.32; H 1.70 -0.54 -0.32; Cl 4.14 -0.33 0.94"}], "lowest_complexes_found": [{"what": "the products' complex", "enthalpy_over_the_free_reactants_at_298_K_kJ_mol": {"ωB97M-V": 57.7, "PW6B95-D3(BJ)": 58.3, "PBE0-D3(BJ)": 47.8, "r²SCAN-D4": 49.5, "range": "10.5 kJ/mol, 20% of their mean size", "signs": "agree"}, "entropy_at_298_K_J_mol_K": -150.7, "parting": ["Co–O 2.05 Å, order 0.30", "H–Si 4.51 Å, order 0.00"], "forming": ["Co–Si 2.40 Å, order 0.88", "H–O 1.00 Å, order 0.90"], "charge_on_the_first_reactants_atoms_e": 0.17, "spin_on_them": 2.9}]}], "rates": {"°C": [100, 200, 300, 400], "log10_rate_constant_cm3_per_molecule_and_s": {"ωB97M-V": [-35.2, -30.9, -28.0, -26.0], "PW6B95-D3(BJ)": [-34.6, -30.4, -27.6, -25.6], "PBE0-D3(BJ)": [-32.4, -28.7, -26.2, -24.5], "r²SCAN-D4": [-31.0, -27.5, -25.3, -23.7], "range": [4.2, 3.4, 2.7, 2.3]}, "ωB97M-V_log10_chance_per_collision": [-25.6, -21.3, -18.5, -16.5], "ωB97M-V_limited_at_300_°C_by": "a saddle", "ωB97M-V_tunnelling_factor_at_the_highest_saddle": [1.0, 1.0, 1.0, 1.0]}, "run_times": ["search over shapes, conformers and spins, with the learned potential OrbMol-v2 (29 atoms): 114 s on 16 vCPUs (Intel Xeon).", "ωB97X-D3(BJ) relaxations and vibrations, and single points in four functionals, in PySCF, 2 runs (19 to 29 atoms): 8,406 to 11,269 s each on 16 vCPUs (AMD EPYC, Intel Xeon).", "search over shapes, conformers and spins, with the learned potential OrbMol-v2, 3 runs (5 to 19 atoms): 13 to 81 s each on 4 vCPUs (AMD EPYC, Intel Xeon).", "ωB97X-D3(BJ) relaxations and vibrations, and single points in four functionals, in PySCF (5 atoms): 66 s on 4 vCPUs (AMD EPYC).", "ωB97X-D3(BJ) relaxations and vibrations, and single points in four functionals, in PySCF (15 atoms): 399 s on 8 vCPUs (AMD EPYC).", "search for a reaction's path, with the learned potential OrbMol-v2, 2 runs (34 atoms): 1,809 to 2,494 s each on 16 vCPUs (AMD EPYC).", "ωB97X-D3(BJ) saddle search and vibrations, and single points in four functionals, in PySCF (34 atoms): 15,747 s on 32 vCPUs (AMD EPYC).", "ωB97X-D3(BJ) relaxation of a complex, its vibrations, and single points in four functionals, in PySCF (34 atoms): 22,041 s on 32 vCPUs (AMD EPYC)."]}